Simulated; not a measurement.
{"series": "Pairs of Fe on a site of Ga with a defect between the sites in β-Ga2O3, at the charge +1", "what_changes": "the partner", "about": "These values are gathered from the members' own records, and the series may have further members that aren't given here. A pair of members is compared in the methods that have both. The methods disagree on it if two put it in opposite orders, each by more than any stated margin, and it's otherwise too close to tell if one is within that margin. Signs are counted likewise. A percentage is null where the mean size is within the margin. Agreement between methods doesn't show that they're right.", "quantities": [{"quantity": "the relaxation volume with the Fermi level tied to the conduction band's edge, in Å³", "methods_and_checks": ["Plane-wave PAW DFT, from supercells' stresses, with each method on its own lattice. Against measurements, and as a share of their mean size, HSE06 missed the volumes of 12 dopants in Si, Ge, GaAs and diamond by 20% on average, the pressure shifts of 16 levels in Si, Ge, GaAs and InP by 19%, and the traceless dipoles of 6 defects in Si and diamond by 26%, with every clear sign right. Most of those levels' shifts are largely the band's own. No other host was checked, and so no oxide or nitride."], "members": [{"member": "an interstitial H", "HSE06": 12.0, "DD-r²SCAN": 11.7, "r²SCAN": 11.6}, {"member": "an interstitial Li", "HSE06": 14.8, "DD-r²SCAN": 14.8, "r²SCAN": 15.0}], "agreement": {"margin": 0.7, "all methods": {"on_each_member's_sign": {"agree": 2, "disagree": 0}, "on_each_pair's_order": {"agree": 1, "disagree": 0}}, "DD-r²SCAN against HSE06": {"on_each_member's_sign": {"agree": 2, "disagree": 0}, "on_each_pair's_order": {"agree": 1, "disagree": 0}, "mean_difference": -0.15, "mean_absolute_difference_as_percent_of_the_mean_size": 1.1, "mean_absolute_difference_in_changes_between_members_as_percent_of_their_mean_size": 10.7}, "r²SCAN against HSE06": {"on_each_member's_sign": {"agree": 2, "disagree": 0}, "on_each_pair's_order": {"agree": 1, "disagree": 0}, "mean_difference": -0.1, "mean_absolute_difference_as_percent_of_the_mean_size": 2.2, "mean_absolute_difference_in_changes_between_members_as_percent_of_their_mean_size": 21.4}}}]}